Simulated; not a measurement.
{"property": "how strain changes a point defect's energies", "host": "4H-SiC", "formula": "SiC", "defect": "Ga on a site of Si paired with Mg on a site of Si", "symbol": "Ga_Si–Mg_Si", "method": "Plane-wave PAW DFT, in a supercell of 400 sites with one k-point at Γ, Gaussian smearing of 0.01 eV and no symmetry, at 0 K and without vibrations, dispersion or spin–orbit coupling. Each charge starts from its own lowest site, structure and spin, which a search of many sites, rebonded shapes and random moves had found in r²SCAN and HSE06, without strain and with an older build. HSE06 relaxed the atoms to 0.005 eV/Å without strain, and to 0.01 at each strain of the series. DD-r²SCAN and r²SCAN each moved the atoms again, without strain. Each method has its own lattice and elastic constants, and its cutoff's middle is 390 eV in HSE06, 450 eV in DD-r²SCAN and 450 eV in r²SCAN. DD-r²SCAN is a dielectric-dependent global hybrid on r²SCAN, whose 15.1% of exact exchange is the inverse of r²SCAN's optical permittivity. G₀W₀ gives only the slope of the host's gap, on r²SCAN's orbitals and lattice and among 6×6×2 k-points. Each relaxed cell was searched for lower electronic states, with an open shell's net spin held. A strained one starts from the unstrained structure and magnetic order, so another form may come lower under strain. Dipoles come from the stress less the perfect supercell's, averaged over the defect's own symmetry. Charged formation energies have Kumagai and Oba's correction, with r²SCAN's static permittivity and its slope in the strain. Their dipoles take the band edge's own slope, in place of the program's estimated offset.", "known_error": "Against measurements, and as a share of their mean size, HSE06 missed the volumes of 12 dopants in Si, Ge, GaAs and diamond by 20% on average, the pressure shifts of 16 levels in Si, Ge, GaAs and InP by 19%, and the traceless dipoles of 6 defects in Si and diamond by 26%, with every clear sign right. Most of those levels' shifts are largely the band's own. No other host was checked, and so no oxide or nitride.", "definitions": "Strain and stress are positive in tension. The conventional cell's a lies along x and its b in the plane of x and y, and tensors are listed as xx, yy, zz, yz, xz and xy. The elastic dipole is minus the formation energy's slope in the strain, with the atoms' chemical potentials fixed. The relaxation volume is that energy's slope in the pressure, where 1 Å³ is 6.24 meV/GPa. It's the crystal's change of volume at a fixed number of sites. An atom's listed neighbours are only its nearest, and may leave out bonds that are over about a tenth longer. A charged defect's values depend on where its electrons go, and have the Fermi level tied to the valence band's top unless they name the conduction band. Where a strain splits either edge, dipoles and slopes take its mean, while the series takes the highest valence state and the lowest conduction one. Under biaxial strain the crystal is a film on the named plane with a free face, and under uniaxial stress a bar along the named direction with free sides, both by linear elasticity. Slopes are for the printed orientation under each equivalent plane or direction. The series takes at each sign the one that lowers the energy most, as if the defect could turn. Each charge is oriented and turned by itself, so the difference of two charges' printed slopes needn't be a level's. The values hold only for the printed form and its copies under the host's symmetry. Any form on an unlike site or along an unlike bond (basal instead of along c, or the reverse) wasn't strained, though it can lie close in energy and have slopes of the other sign.", "notes": ["At the charge -1: Another spin lay close in the search, so the spin is uncertain.", "At the charge -2: In the search this pair lay above its separated parts at every Fermi level, so it isn't bound, and would last only while they can't move.", "By the search it can also take the charge -3, at which it wasn't strained."], "host_crystal": {"space_group": "P6_3mc", "a_b_c_Å": {"HSE06": [3.073, 3.073, 10.056], "DD-r²SCAN": [3.069, 3.069, 10.048], "r²SCAN": [3.078, 3.078, 10.077]}, "volume_per_atom_Å3": {"HSE06": 10.28, "DD-r²SCAN": 10.25, "r²SCAN": 10.33}, "bulk_modulus_GPa": {"HSE06": 233, "DD-r²SCAN": 235, "r²SCAN": 227}, "elastic_constants_in_HSE06_GPa": {"C11": 528, "C12": 115, "C13": 58, "C33": 577, "C44": 171, "C66": 207}, "band_gap_eV": {"HSE06": 3.15, "DD-r²SCAN": 3.51, "r²SCAN": 2.61}, "gap_under_pressure_meV_per_GPa": {"HSE06": 2.4, "DD-r²SCAN": 3.0, "r²SCAN": 2.2, "G₀W₀": 4.4}, "dipole_to_add_per_unit_charge_for_the_conduction_band_in_HSE06_eV": [-2.6, -2.6, 6.7, 0.0, 0.0, 0.0]}, "states": [{"charge": 0, "net_spin_μB": 3, "structure_in_HSE06": {"point_group_within_0.04_Å": "m", "in_words": "One Ga has 4 C at 1.98 to 1.99 Å, and lies on a site of Si, which in the perfect crystal has 4 neighbours at a mean 1.89 Å. One Mg has 4 C at 2.08 to 2.17 Å, and lies on a site of Si, which in the perfect crystal has 4 neighbours at a mean 1.88 Å. The largest moments, in μB, are 0.44 on C, 0.38 on C, 0.38 on C and 0.35 on C.", "nearest_atoms_Å": ["Mg 0.00 0.89 1.22", "Ga 0.00 -0.89 -1.22", "C -1.64 -1.82 -1.85", "C 0.00 -1.13 0.75", "C 1.64 -1.82 -1.85", "C 0.00 1.01 -1.82", "C 1.75 1.91 0.62", "C -1.75 1.91 0.62", "C 0.00 0.89 3.40"]}, "Bader_charges_and_volumes_in_HSE06": "Ga +1.33 e and 9.8 Å³; Mg +1.61 e and 5.4 Å³; the perfect host's C -2.87 e and 16.3 Å³; the perfect host's Si +2.87 e and 4.3 Å³", "elastic_dipole_eV": {"HSE06": [18.6, 19.2, 13.9, -1.5, 0.0, 0.0], "DD-r²SCAN": [18.6, 19.3, 13.7, -1.6, 0.0, 0.0], "r²SCAN": [17.6, 18.2, 13.3, -1.4, 0.0, 0.0]}, "relaxation_volume_Å3": {"HSE06": 11.9, "DD-r²SCAN": 11.7, "r²SCAN": 11.5}, "slopes_of_the_formation_energy": {"meV_per_%_of_biaxial_strain": {"(0 0 1)": {"HSE06": -350, "DD-r²SCAN": -354, "r²SCAN": -334}}, "meV_per_%_of_strain_under_uniaxial_stress": {"[1 0 0]": {"HSE06": -135, "DD-r²SCAN": -137, "r²SCAN": -130}, "[1 1 0], [0 1 0]": {"HSE06": -140, "DD-r²SCAN": -143, "r²SCAN": -136}}}}, {"charge": -1, "net_spin_μB": 2, "structure_in_HSE06": {"point_group_within_0.04_Å": "1", "in_words": "One Ga has 4 C at 1.97 to 1.99 Å, and lies on a site of Si, which in the perfect crystal has 4 neighbours at a mean 1.89 Å. One Mg has 4 C at 2.07 to 2.15 Å, and lies on a site of Si, which in the perfect crystal has 4 neighbours at a mean 1.88 Å. The largest moments, in μB, are 0.46 on C, 0.40 on C, 0.12 on Mg and 0.12 on C.", "nearest_atoms_Å": ["Mg -0.01 0.89 1.25", "Ga 0.01 -0.89 -1.25", "C 0.02 -1.16 0.70", "C -1.62 -1.83 -1.89", "C 0.01 1.00 -1.87", "C 1.65 -1.83 -1.89", "C -1.69 1.88 0.58", "C 0.03 0.87 3.34", "C 1.76 1.90 0.58"]}, "Bader_charges_and_volumes_in_HSE06": "Ga +1.33 e and 9.8 Å³; Mg +1.62 e and 5.2 Å³", "elastic_dipole_eV": {"HSE06": [15.4, 16.9, 19.8, -2.5, 0.9, -0.6], "DD-r²SCAN": [15.7, 16.9, 19.5, -2.5, 1.0, -0.8], "r²SCAN": [13.6, 15.9, 20.0, -2.6, 0.0, 0.0]}, "relaxation_volume_Å3": {"HSE06": 12.0, "DD-r²SCAN": 11.9, "r²SCAN": 11.6}, "relaxation_volume_with_the_Fermi_level_at_the_conduction_band_Å3": {"HSE06": 11.6, "DD-r²SCAN": 11.4, "r²SCAN": 11.3}, "slopes_of_the_formation_energy": {"meV_per_%_of_biaxial_strain": {"(0 0 1)": {"HSE06": -284, "DD-r²SCAN": -291, "r²SCAN": -259}}, "meV_per_%_of_strain_under_uniaxial_stress": {"[1 0 0]": {"HSE06": -103, "DD-r²SCAN": -109, "r²SCAN": -90}, "[1 1 0]": {"HSE06": -110, "DD-r²SCAN": -112, "r²SCAN": -110}, "[0 1 0]": {"HSE06": -123, "DD-r²SCAN": -127, "r²SCAN": -110}}}}, {"charge": -2, "net_spin_μB": 1, "structure_in_HSE06": {"point_group_within_0.04_Å": "m", "in_words": "One Mg has 4 C at 2.06 to 2.18 Å, and lies on a site of Si, which in the perfect crystal has 4 neighbours at a mean 1.88 Å. One Ga has 4 C at 1.97 to 2.03 Å, and lies on a site of Si, which in the perfect crystal has 4 neighbours at a mean 1.89 Å. The largest moments, in μB, are 0.46 on C.", "nearest_atoms_Å": ["Mg 0.00 -0.89 -1.27", "Ga 0.00 0.89 1.27", "C 0.00 -1.05 0.90", "C 1.64 1.79 0.62", "C -1.64 1.79 0.62", "C 0.00 0.84 3.30", "C 1.71 0.07 -1.90", "C -1.71 0.07 -1.90", "C 0.00 -2.88 -1.88"]}, "Bader_charges_and_volumes_in_HSE06": "Mg +1.63 e and 5.0 Å³; Ga +1.33 e and 9.8 Å³", "elastic_dipole_eV": {"HSE06": [18.8, 18.1, 17.7, -2.6, 0.0, 0.0], "DD-r²SCAN": [19.0, 18.1, 17.6, -2.5, 0.0, 0.0], "r²SCAN": [18.0, 17.1, 16.9, -2.7, 0.0, 0.0]}, "relaxation_volume_Å3": {"HSE06": 12.5, "DD-r²SCAN": 12.4, "r²SCAN": 12.2}, "relaxation_volume_with_the_Fermi_level_at_the_conduction_band_Å3": {"HSE06": 11.8, "DD-r²SCAN": 11.5, "r²SCAN": 11.5}, "slopes_of_the_formation_energy": {"meV_per_%_of_biaxial_strain": {"(0 0 1)": {"HSE06": -334, "DD-r²SCAN": -339, "r²SCAN": -321}}, "meV_per_%_of_strain_under_uniaxial_stress": {"[1 0 0]": {"HSE06": -137, "DD-r²SCAN": -140, "r²SCAN": -133}, "[1 1 0], [0 1 0]": {"HSE06": -130, "DD-r²SCAN": -133, "r²SCAN": -126}}}}], "levels": [{"transition": "(0/-1)", "above_the_valence_band_eV": {"HSE06": 0.67, "DD-r²SCAN": 0.8, "r²SCAN": 0.38}, "growth_of_its_distance_from_the_valence_band_meV_per_GPa": {"HSE06": 1, "DD-r²SCAN": 1, "r²SCAN": 1}, "growth_of_its_distance_from_the_conduction_band_meV_per_GPa": {"HSE06": 2, "DD-r²SCAN": 2, "r²SCAN": 2}}, {"transition": "(-1/-2)", "notes": ["These charges' lowest forms are different centres, on unlike sites, along unlike axes or with their parts exchanged. So this level and its shifts hold only if the defect can move from one to the other."], "above_the_valence_band_eV": {"HSE06": 1.18, "DD-r²SCAN": 1.33, "r²SCAN": 0.96}, "growth_of_its_distance_from_the_valence_band_meV_per_GPa": {"HSE06": 3, "DD-r²SCAN": 4, "r²SCAN": 4}, "growth_of_its_distance_from_the_conduction_band_meV_per_GPa": {"HSE06": -1, "DD-r²SCAN": -1, "r²SCAN": -1}}], "agreement_of_the_methods": "Each of the defect's volumes and slopes has 3 methods. Of the 15 that aren't close to zero, they agree on every sign, and their range is a median 5% of the largest size. They agree on the order of the charges' volumes.", "series_in_HSE06": {"hydrostatic_pressure": {"volume_change_%": [-1.5, 0.0, 1.5], "pressure_GPa": [3.6, 0.0, -3.38], "band_gap_eV": [3.154, 3.146, 3.137], "charge_0": {"change_in_formation_energy_meV": [260, 0, -257], "mean_distance_from_Ga_to_its_4_nearest_C_Å": [1.977, 1.987, 1.998], "mean_distance_from_Mg_to_its_4_nearest_C_Å": [2.104, 2.118, 2.133]}, "charge_-1": {"change_in_formation_energy_meV": [262, 0, -260], "mean_distance_from_Ga_to_its_4_nearest_C_Å": [1.976, 1.987, 1.997], "mean_distance_from_Mg_to_its_4_nearest_C_Å": [2.09, 2.104, 2.117]}, "charge_-2": {"change_in_formation_energy_meV": [274, 0, -272], "mean_distance_from_Mg_to_its_4_nearest_C_Å": [2.082, 2.096, 2.11], "mean_distance_from_Ga_to_its_4_nearest_C_Å": [1.98, 1.99, 2.001]}, "(0/-1)_above_the_valence_band_eV": [0.669, 0.666, 0.663], "(-1/-2)_between_different_centres_above_the_valence_band_eV": [1.19, 1.178, 1.166]}, "biaxial_strain_on_(0 0 1)": {"strain_%": [-2.0, -1.0, 0.0, 1.0, 2.0], "stress_GPa": [-13.71, -6.58, 0.0, 6.06, 11.62], "volume_change_per_unit_strain": 1.8, "band_gap_eV": [2.986, 3.073, 3.146, 3.145, 3.042], "rise_of_the_valence_top_beyond_its_mean_slope_meV": [14, 3, 0, 62, 158], "charge_0": {"change_in_formation_energy_meV": [670, 343, 0, -356, -721], "mean_distance_from_Ga_to_its_4_nearest_C_Å": [1.961, 1.974, 1.987, 2.001, 2.014], "mean_distance_from_Mg_to_its_4_nearest_C_Å": [2.081, 2.099, 2.118, 2.137, 2.158]}, "charge_-1": {"change_in_formation_energy_meV": [495, 265, 0, -357, -768], "mean_distance_from_Ga_to_its_4_nearest_C_Å": [1.958, 1.972, 1.987, 2.001, 2.016], "mean_distance_from_Mg_to_its_4_nearest_C_Å": [2.067, 2.085, 2.104, 2.123, 2.142]}, "charge_-2": {"change_in_formation_energy_meV": [634, 326, 0, -459, -984], "mean_distance_from_Mg_to_its_4_nearest_C_Å": [2.064, 2.08, 2.096, 2.113, 2.13], "mean_distance_from_Ga_to_its_4_nearest_C_Å": [1.964, 1.977, 1.99, 2.004, 2.018]}, "(0/-1)_above_the_valence_band_eV": [0.491, 0.588, 0.666, 0.665, 0.619], "(-1/-2)_between_different_centres_above_the_valence_band_eV": [1.316, 1.239, 1.178, 1.076, 0.962]}, "uniaxial_stress_along_[1 0 0]_unless_another_is_named": {"strain_%": [-1.0, 0.0, 1.0], "stress_GPa": [-5.12, 0.0, 4.87], "volume_change_per_unit_strain": 0.71, "band_gap_eV": [3.04, 3.146, 3.068], "rise_of_the_valence_top_beyond_its_mean_slope_meV": [55, 0, 50], "charge_0": {"direction": ["[1 0 0]", null, "[1 1 0]"], "change_in_formation_energy_meV": [127, 0, -147], "mean_distance_from_Ga_to_its_4_nearest_C_Å": [1.982, 1.987, 1.992], "mean_distance_from_Mg_to_its_4_nearest_C_Å": [2.111, 2.118, 2.126]}, "charge_-1": {"direction": ["[1 0 0]", null, "[0 1 0]"], "change_in_formation_energy_meV": [36, 0, -180], "mean_distance_from_Ga_to_its_4_nearest_C_Å": [1.981, 1.987, 1.993], "mean_distance_from_Mg_to_its_4_nearest_C_Å": [2.096, 2.104, 2.111]}, "charge_-2": {"direction": ["[1 1 0]", null, "[1 0 0]"], "change_in_formation_energy_meV": [17, 0, -238], "mean_distance_from_Mg_to_its_4_nearest_C_Å": [2.09, 2.096, 2.103], "mean_distance_from_Ga_to_its_4_nearest_C_Å": [1.985, 1.99, 1.996]}, "(0/-1)_above_the_valence_band_eV": [0.575, 0.666, 0.633], "(-1/-2)_between_different_centres_above_the_valence_band_eV": [1.159, 1.178, 1.12]}}, "run_times": ["HSE06 relaxation and search for lower states of the perfect supercell, in the DFT code (400 atoms): 36 s on one H200.", "HSE06 relaxation and search for lower states, in the DFT code, 3 runs (400 atoms): 36 to 43 s each on one H100.", "HSE06 relaxations and searches for lower states under strain of the perfect supercell, in the DFT code, 4 runs (400 atoms): 63 to 113 s each on one H200.", "HSE06 relaxations and searches for lower states under strain of the perfect supercell, in the DFT code (400 atoms): 61 s on one H100.", "HSE06 relaxations and searches for lower states under strain, in the DFT code, 3 runs (400 atoms): 212 to 241 s each on one H100.", "DD-r²SCAN relaxation and search for lower states of the perfect supercell, in the DFT code (400 atoms): 45 s on one H100.", "DD-r²SCAN relaxation and search for lower states, in the DFT code, 3 runs (400 atoms): 47 to 60 s each on one H100.", "r²SCAN relaxation and search for lower states of the perfect supercell, in the DFT code (400 atoms): 122 s on 16 vCPUs (AMD EPYC).", "r²SCAN relaxation and search for lower states, in the DFT code, 3 runs (400 atoms): 264 to 507 s each on 16 vCPUs (AMD EPYC 9755, Intel Xeon 6975P-C)."]}